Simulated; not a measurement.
{"property": "segregation of a dopant, solute or vacancy to a planar fault", "host": "ZnO", "host_structure": "wurtzite", "fault": "prismatic stacking fault on (1 1 -2 0), with a shift of 1/2[1 -1 0 1]", "guest": "Al on a site of Zn, at a charge of +1", "series": ["Guests on sites of Zn at the prismatic stacking fault on (1 1 -2 0), with a shift of 1/2[1 -1 0 1] in wurtzite ZnO"], "definition": "A segregation energy is that of the cell with the guest at a site, less that with it at the reference, 12.2 Å from the fault's middle. A negative one means that the fault binds the guest. The cell has a uniform background of opposite charge, and no free carriers. The record is for this charge alone, which needn't be the stable one.", "method": "r²SCAN, with plane waves and PAW, in a fixed periodic cell of 240 sites, in which the faults lie 24 Å apart and the guest 10.4 Å from its images. The learned potential PET-MAD, which knows no charge, relaxed 24 starts, with the guest or its neighbours pushed off each site. r²SCAN relaxed every atom, from each ideal site, shaken and without symmetry. The plane waves faded out smoothly about a cutoff of 540 eV, with Gaussian smearing of 0.01 eV, and energies are taken to zero width. The k-mesh was 2×2×1, shifted off Γ. The DFT code's search for lower electronic states ran on each final structure, and included magnetic ones. HSE06 and PBEsol repeated the main sites as single points on r²SCAN's structures, at 510 and 510 eV. The structures were scaled by 0.999 for PBEsol, which brings the pure host to that functional's own volume. There is no spin–orbit coupling, and no vibration or temperature. Neighbours are listed out to 2.40 Å, or to 1.22 times the nearest one's distance if that is more.", "known_errors": "No segregation energy has been checked against a measurement. Wider or longer cells moved ten guests' energies by 0.003 eV (3%) on average, and at most by 0.019. A search with about three times the starts, and harder shakes, changed one of 32 cases drawn at random by over 0.01 eV: an interstitial H, by 0.08. None of those guests had a lone pair.", "segregation_energy_on_the_site_nearest_the_fault's_middle_eV": {"r2SCAN": 0.085, "HSE06": 0.068, "PBEsol": 0.058}, "agreement": "The methods agree on the sign. They span 0.027, or 38% of their mean size.", "lowest_site_near_the_fault": {"height_ang": 2.52, "segregation_energy_eV": {"r2SCAN": -0.11, "HSE06": -0.113, "PBEsol": -0.103}}, "sites": [{"height_ang": 0.93, "segregation_energy_eV": {"r2SCAN": 0.085, "HSE06": 0.068, "PBEsol": 0.058}, "r2SCAN": {"without_the_guest": {"neighbours_ang": "1 O at 1.932, 1 O at 1.970, 1 O at 1.975, 1 O at 2.062", "bader_charge_e": 1.28}, "neighbours_ang": "2 O at 1.781, 1 O at 1.794, 1 O at 1.816", "move_off_the_site_ang": 0.09, "bader_charge_e": 2.56, "gap_on_a_mesh_that_misses_the_band_edges_eV": 1.98}}, {"height_ang": 2.52, "segregation_energy_eV": {"r2SCAN": -0.11, "HSE06": -0.113, "PBEsol": -0.103}, "r2SCAN": {"without_the_guest": {"neighbours_ang": "1 O at 1.936, 1 O at 1.971, 2 O at 1.976", "bader_charge_e": 1.3}, "neighbours_ang": "1 O at 1.769, 3 O at 1.794", "move_off_the_site_ang": 0.03, "bader_charge_e": 2.56, "gap_on_a_mesh_that_misses_the_band_edges_eV": 1.97}}, {"height_ang": 4.15, "segregation_energy_eV": {"r2SCAN": 0.016}, "r2SCAN": {"without_the_guest": {"neighbours_ang": "2 O at 1.970, 2 O at 1.975", "bader_charge_e": 1.29}, "neighbours_ang": "4 O at 1.791", "move_off_the_site_ang": 0.03, "bader_charge_e": 2.56, "gap_on_a_mesh_that_misses_the_band_edges_eV": 1.96}}, {"height_ang": -5.77, "segregation_energy_eV": {"r2SCAN": -0.004}, "r2SCAN": {"without_the_guest": {"neighbours_ang": "3 O at 1.970, 1 O at 1.979", "bader_charge_e": 1.29}, "neighbours_ang": "3 O at 1.790, 1 O at 1.794", "move_off_the_site_ang": 0.03, "bader_charge_e": 2.56, "gap_on_a_mesh_that_misses_the_band_edges_eV": 1.94}}, {"height_ang": 10.62, "segregation_energy_eV": {"r2SCAN": 0.0}, "r2SCAN": {"without_the_guest": {"neighbours_ang": "3 O at 1.971, 1 O at 1.979", "bader_charge_e": 1.29}, "neighbours_ang": "4 O at 1.791", "move_off_the_site_ang": 0.03, "bader_charge_e": 2.56, "gap_on_a_mesh_that_misses_the_band_edges_eV": 1.91}}, {"height_ang": 12.24, "role": "the reference", "stands_at_eV": 0.0, "r2SCAN": {"without_the_guest": {"neighbours_ang": "3 O at 1.971, 1 O at 1.979", "bader_charge_e": 1.29}, "neighbours_ang": "4 O at 1.791", "move_off_the_site_ang": 0.03, "bader_charge_e": 2.56, "gap_on_a_mesh_that_misses_the_band_edges_eV": 1.9}}], "clean_fault_r2SCAN": {"energy_mJ_per_m2": 522, "expansion_along_the_normal_ang": 0.215, "volume_for_each_site_ang3": 11.92}, "perfect_crystal_r2SCAN": {"space_group": "P6_3mc (186)", "unstrained_cell_to_which_the_indices_refer": {"a_ang": 3.236, "b_ang": 3.236, "c_ang": 5.212, "alpha": 90.0, "beta": 90.0, "gamma": 120.0}, "bulk_modulus_at_fixed_shape_and_sites_GPa": 150, "unstrained_gap_eV": 1.26}, "structures_r2SCAN": {"about": "The atoms are those nearest the guest, in Å from it, with z along the fault's normal.", "cell_ang": [[10.423, 0.0, 0.0], [0.0, 11.208, 0.0], [-2.606, 0.0, 24.482]], "at_a_height_of_0.93_ang": ["Al 0.000 0.000 0.000", "O 0.582 0.880 1.432", "O -1.781 0.089 0.007", "O 0.592 0.206 -1.681", "O 0.576 -1.720 0.065", "Zn 0.007 -1.891 -1.875", "Zn -2.594 0.049 -1.862", "Zn -2.594 0.973 1.589", "Zn 2.616 0.110 -1.850", "Zn 2.604 0.992 1.602", "Zn 2.631 -1.846 0.029", "Zn -0.006 0.023 3.219", "Zn -0.013 -2.786 1.641", "Zn -0.002 2.829 1.572", "O 3.247 0.105 0.010", "Zn -2.617 -1.931 -0.003", "O -1.950 -1.897 -1.842", "Zn 0.002 1.005 -3.416"], "at_the_reference": ["Al 0.000 0.000 0.000", "O 0.576 0.850 1.467", "O 0.576 0.850 -1.466", "O 0.574 -1.696 0.000", "O -1.794 0.002 0.000", "Zn -2.600 -1.872 0.000", "Zn -2.599 0.940 1.626", "Zn -2.599 0.941 -1.625", "Zn 2.614 -1.864 0.000", "Zn 2.615 0.934 1.619", "Zn 2.615 0.934 -1.619", "O 3.224 0.002 0.000", "Zn 0.003 2.806 -1.609", "Zn 0.003 2.806 1.609", "Zn 0.008 -0.013 -3.239", "Zn 0.004 -2.799 -1.629", "Zn 0.004 -2.799 1.629", "Zn 0.008 -0.013 3.239"]}, "run_times": ["r²SCAN relaxation of the perfect crystal, in the DFT code (4 atoms): 13 s on 8 vCPUs (AMD EPYC).", "a search of a boundary's structures on the learned potential PET-MAD (60 atoms): 88 s on 16 vCPUs (AMD EPYC).", "r²SCAN relaxation of a fault, with single points of it and of the perfect crystal, in the DFT code (60 atoms): 965 s on 16 vCPUs (Intel Xeon).", "a search of a guest's sites and forms on the learned potential PET-MAD (240 atoms): 161 s on 16 vCPUs (AMD EPYC).", "r²SCAN runs of the wide cell without a guest, in the DFT code, 2 runs (240 atoms): 31 to 194 s each on 16 vCPUs (AMD EPYC, Intel Xeon).", "r²SCAN relaxation and single point of a guest at one site, in the DFT code, 6 runs (240 atoms): 581 to 1,190 s each on 16 vCPUs (AMD EPYC, Intel Xeon).", "HSE06 single points on r²SCAN's structures, in the DFT code (240 atoms): 88 s on one H100.", "PBEsol search for the perfect crystal's volume, in the DFT code (4 atoms): 4 s on 8 vCPUs (AMD EPYC).", "PBEsol single points on r²SCAN's structures, in the DFT code, 3 runs (240 atoms): 334 to 409 s each on 16 vCPUs (AMD EPYC, AMD EPYC 9755, Intel Xeon)."]}